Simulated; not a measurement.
{"formula": "CsRb2PdCl5", "space_group": "P4/mbm", "property": "orbital make-up of the electronic states", "method": {"name": "r²SCAN+rVV10, with Löwdin's projections of the states", "program": "our DFT code", "known_error": "In our tests on 61 crystals, our DFT code and VASP agreed within 0.05 eV on a centre and 1 point on a share nine times in ten, but another choice of orbitals often changes a share by 10 to 60% of itself, and typically moves a centre by 0.1 eV, or by 0.3 for an early metal's d and 0.7 for a metal's p."}, "notes": ["Our DFT code projects the states on free atoms' orbitals, made orthogonal by Löwdin's method, and our own script averages over energy, so counts and shares are approximate.", "A shell's centre is the mean energy of the middle 80% of its filled states, over all its element's atoms, and its marks are the means around their 10% and 90% points. Its count includes its share of the bonds, so a formally empty shell has one too.", "Energies are from the valence-band top, and states are counted down to −12 eV, or −17 for Cs 5p, Rb 4p and Cl 3p. A shell may have gaps between its marks, so its centre is a mean and needn't be a level. Weight in a distant band can pull a mark far out, and the centre too.", "The shares of the highest filled and the lowest empty state are means over any states that are degenerate with them. Those within 0.3 eV can differ, since a flatter band nearby can outweigh that state.", "The rest of the states lies in shells that aren't named, such as most elements' outer s, or in no orbital, as between the atoms. Most metals' empty p shells aren't projected on, so their neighbours' counts and shares take in part of that weight.", "The empty d shell of Cs isn't projected on, so the other atoms' shares take in part of that weight.", "These states are calculated without spin–orbit coupling, which would split Cs 5p and Rb 4p.", "The remaining notes are on the crystal's structure and ground state.", "In our tests on compounds of Rh, Ir, Pd, Pt or Au with oxygen or a halogen, the gap in r²SCAN+rVV10 was typically 30 to 50% narrower than HSE06's, which may itself be too wide."], "structure": {"cell": {"a": 8.603, "c": 7.458}, "sites": [["Cs", "2a", 0, 0, 0], ["Rb", "4h", 0.1646, 0.6646, 0.5], ["Pd", "2d", 0, 0.5, 0], ["Cl", "2b", 0, 0, 0.5], ["Cl", "8k", 0.3645, 0.8645, 0.2162]], "relaxed_in": "r²SCAN+rVV10", "starting_structure": "a guess, made by putting other elements into another crystal's structure, and relaxing or resizing it with learned potentials"}, "values": {"filled_shells": {"Cs 5p": {"electrons_per_atom": 6.0, "centre_eV": -6.62, "lower_mark_eV": -6.7, "upper_mark_eV": -6.5}, "Rb 4p": {"electrons_per_atom": 6.0, "centre_eV": -8.96, "lower_mark_eV": -9.1, "upper_mark_eV": -8.8}, "Pd 4d": {"electrons_per_atom": 8.8, "centre_eV": -1.51, "lower_mark_eV": -4.2, "upper_mark_eV": -0.1}, "Cl 3p": {"electrons_per_atom": 5.6, "centre_eV": -1.77, "lower_mark_eV": -3.8, "upper_mark_eV": -0.4}}, "shares_within_0.3_eV_of_the_valence_band_top_percent": {"Cl 3p": 50, "Pd 4d": 49, "the rest": 1}, "shares_within_0.3_eV_of_the_conduction_band_bottom_percent": {"Cl 3p": 48, "Pd 4d": 45, "the rest": 7}, "shares_of_the_highest_filled_state_percent": {"Cl 3p": 59, "Pd 4d": 40, "the rest": 1}, "shares_of_the_lowest_empty_state_percent": {"Cl 3p": 46, "Pd 4d": 45, "the rest": 9}}, "ground_state": {"method": "r²SCAN+rVV10", "program": "our DFT code", "energy_above_hull_meV_per_atom": 0, "magnetic_order": "none"}, "notes_on_the_results": {"notes": ["The highest energy at which Cs 5p holds most of the states is −6.49 eV, and the next band begins 2.10 eV above that. The highest energy at which Rb 4p holds most of the states is −8.74 eV, and the next band begins 2.05 eV above that."]}, "run_times": {"this_property": ["Our DFT code, r²SCAN+rVV10 single point with density of states (18 atoms, 36 k-points, 392-point k-mesh for the density of states): 41 s on 16 vCPUs (Intel Xeon)."]}}